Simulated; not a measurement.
{"material": "amorphous Si₉₅Al₅ oxynitride with 37% N", "family": "silicate, aluminate and oxynitride glasses", "design": {"Al": 5, "Mg": 0, "Sr": 0, "La": 0, "Y": 0, "Sc": 0, "Ta": 0, "Ti": 0, "nitrogen": 37}, "nominal_atomic_percent": {"Si": 35.62, "Al": 1.88, "O": 39.38, "N": 23.12}, "method": "One small cell of this glass, which a learned potential quenched from the melt. r²SCAN in the DFT code relaxed the atoms without spin, in a cell whose volume the potential had set, and HSE06 was run on the result. A gap lies between a cell's highest filled and lowest empty levels at Γ, so tail and defect states count. The formation energy is from the elements' crystals and O₂ and N₂ molecules, with no correction. The quench is many orders of magnitude faster than any real melt's, and the glass has no hydrogen or pores, so a deposited film may be denser or lighter. This composition may crystallise, unmix or lose nitrogen when it is really melted.", "check_against_measurements": "None of these values has been checked against measurements.", "atoms_in_the_cell": {"Al": 1, "N": 19, "O": 31, "Si": 29}, "shows_crystalline_order": false, "formation_energy_ev_per_atom": -2.115, "r2scan_gap_ev": 4.268, "hse06_gap_ev": 5.272, "relaxation": {"converged": true, "steps": 5, "energy_change_ev": -0.083, "largest_force_left_ev_per_angstrom": 0.066}, "structure_from_the_learned_potential": {"cubic_cell_side_angstrom": 10.044, "positions_angstrom": {"Al": [[8.251, 1.746, 7.21]], "N": [[2.66, 0.758, 2.342], [9.874, 8.73, 4.291], [1.952, 3.132, 4.076], [8.77, 0.53, 5.905], [5.337, 9.171, 8.724], [7.35, 5.156, 1.702], [4.378, 7.051, 9.489], [7.163, 8.303, 4.785], [7.136, 6.809, 9.043], [7.173, 3.147, 3.992], [0.735, 8.729, 1.605], [9.122, 6.964, 2.877], [2.382, 3.493, 6.834], [5.114, 3.777, 2.803], [0.407, 0.712, 0.36], [3.507, 5.245, 4.601], [9.293, 5.735, 0.324], [1.761, 0.439, 5.099], [9.632, 3.657, 5.547]], "O": [[1.907, 5.953, 9.884], [0.108, 1.291, 3.518], [7.162, 4.107, 9.276], [6.284, 0.406, 6.588], [8.228, 9.472, 2.293], [8.502, 8.978, 9.863], [4.363, 1.838, 8.149], [3.846, 5.704, 1.682], [7.07, 2.481, 1.292], [1.993, 7.118, 3.27], [7.683, 1.498, 8.853], [0.01, 2.251, 7.802], [3.846, 4.334, 9.205], [2.831, 9.451, 9.97], [7.356, 3.118, 6.677], [2.502, 7.74, 5.729], [1.012, 5.568, 5.0], [7.44, 5.524, 5.446], [4.741, 9.16, 1.534], [5.281, 1.121, 3.313], [9.875, 4.424, 2.813], [9.956, 7.317, 8.45], [4.487, 2.758, 5.265], [7.897, 8.519, 7.331], [3.749, 9.822, 6.689], [0.352, 4.826, 8.027], [3.922, 9.146, 4.101], [9.361, 3.036, 0.106], [5.566, 6.431, 3.836], [2.01, 2.536, 9.341], [5.625, 7.065, 6.696]], "Si": [[7.51, 9.441, 6.073], [1.787, 9.974, 1.057], [0.576, 7.84, 3.024], [0.614, 3.641, 6.977], [7.867, 3.911, 5.396], [1.742, 1.478, 3.666], [0.027, 0.253, 4.856], [4.298, 8.732, 10.036], [6.394, 6.777, 5.227], [0.449, 2.111, 9.465], [7.761, 2.708, 9.886], [6.782, 3.698, 2.352], [2.954, 9.294, 5.412], [7.595, 5.483, 10.017], [3.12, 3.668, 5.252], [0.444, 5.955, 9.194], [9.01, 5.556, 2.0], [8.446, 7.897, 8.69], [8.349, 8.364, 3.541], [4.946, 0.372, 7.588], [4.202, 0.026, 2.79], [3.239, 3.042, 8.361], [5.648, 7.432, 8.337], [3.516, 5.698, 0.056], [9.344, 9.551, 1.048], [5.5, 2.583, 3.997], [2.332, 6.468, 4.736], [4.514, 5.331, 3.158], [0.56, 4.166, 4.235]]}}, "structure_relaxed_by_dft": {"cubic_cell_side_angstrom": 10.044, "positions_angstrom": {"Al": [[8.24, 1.757, 7.197]], "N": [[2.658, 0.73, 2.358], [9.88, 8.735, 4.288], [1.942, 3.121, 4.085], [8.744, 0.548, 5.883], [5.329, 9.18, 8.736], [7.349, 5.171, 1.697], [4.398, 7.052, 9.49], [7.17, 8.302, 4.788], [7.144, 6.818, 9.034], [7.156, 3.163, 3.993], [0.745, 8.713, 1.593], [9.136, 6.968, 2.879], [2.389, 3.485, 6.842], [5.094, 3.764, 2.768], [0.41, 0.71, 0.373], [3.506, 5.239, 4.587], [9.302, 5.737, 0.329], [1.752, 0.409, 5.075], [9.625, 3.643, 5.562]], "O": [[1.92, 5.99, 9.876], [0.098, 1.311, 3.528], [7.176, 4.123, 9.274], [6.263, 0.413, 6.585], [8.235, 9.469, 2.29], [8.535, 8.968, 9.858], [4.359, 1.839, 8.162], [3.848, 5.731, 1.68], [7.07, 2.496, 1.281], [2.012, 7.138, 3.279], [7.686, 1.513, 8.847], [0.009, 2.239, 7.799], [3.848, 4.333, 9.211], [2.835, 9.444, 9.968], [7.329, 3.127, 6.68], [2.507, 7.726, 5.744], [1.008, 5.564, 4.997], [7.44, 5.514, 5.436], [4.744, 9.139, 1.549], [5.284, 1.122, 3.317], [9.832, 4.412, 2.838], [9.959, 7.297, 8.418], [4.472, 2.758, 5.247], [7.889, 8.548, 7.342], [3.738, 9.818, 6.71], [0.371, 4.803, 8.054], [3.942, 9.155, 4.127], [9.369, 3.033, 0.103], [5.581, 6.418, 3.818], [2.006, 2.541, 9.351], [5.622, 7.07, 6.684]], "Si": [[7.496, 9.452, 6.068], [1.789, 9.963, 1.062], [0.589, 7.847, 3.025], [0.611, 3.624, 6.988], [7.86, 3.905, 5.401], [1.73, 1.46, 3.665], [0.017, 0.257, 4.847], [4.301, 8.729, 0.001], [6.402, 6.771, 5.212], [0.447, 2.099, 9.47], [7.768, 2.725, 9.88], [6.778, 3.714, 2.344], [2.955, 9.285, 5.426], [7.608, 5.494, 10.011], [3.109, 3.666, 5.248], [0.452, 5.962, 9.196], [8.999, 5.562, 2.007], [8.462, 7.892, 8.68], [8.364, 8.366, 3.54], [4.941, 0.37, 7.596], [4.208, 0.013, 2.799], [3.232, 3.043, 8.37], [5.663, 7.45, 8.326], [3.521, 5.708, 0.054], [9.359, 9.533, 1.058], [5.483, 2.593, 3.981], [2.329, 6.467, 4.735], [4.513, 5.32, 3.147], [0.55, 4.158, 4.244]]}}, "run_times": ["a learned potential's quench at 7 K/ps in LAMMPS, 4 melts to a run, 4 runs (400 atoms): 4,828 to 4,885 s each on 4 vCPUs (AMD EPYC).", "a learned potential's quench of 6 small cells in LAMMPS (80 atoms): 255 s on 4 vCPUs (AMD EPYC).", "r²SCAN relaxation, 6 runs (80 atoms): 14 to 22 s each on 16 vCPUs (AMD EPYC, Intel Xeon).", "r²SCAN single point, 6 runs (80 atoms): 5 to 14 s each on 16 vCPUs (AMD EPYC, Intel Xeon).", "HSE06 single point, 6 runs (80 atoms): 10 to 15 s each on 16 vCPUs (AMD EPYC)."]}